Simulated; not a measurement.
{"material": "Pnma SrRuO₃(100) on P-43m Cu₃TaSe₄(110)", "family": "metals on semiconductors and insulators", "design": {"substrate": "Cu3TaSe4", "film": "SrRuO3", "fit": 1}, "method": "One abrupt interface between two stoichiometric slabs in vacuum, at 0 K, with the film strained to the substrate. Indices are on the axes of each space group's standard setting. Each crystal was relaxed beforehand in r²SCAN+rVV10 in VASP. The learned potential PET-MAD ranked its faces and endings, and with D3 chose the arrangement, and but for magnetic metals and some other magnets set the film's thinning and inner displacements and each slab's far face, which DFT holds as they are. r²SCAN+rVV10 in our DFT code (PAW, 480 eV, dipole correction) relaxed up to 6 Å on each side of the interface, and the same atoms of each slab alone, for up to three pairs of endings. The values are those of the pair with the highest work of separation less the cost of its two cuts, which is the potential's less what the bare slabs gain in DFT. Band edges are those of the unstrained bulk crystals in HSE06, plus any spin–orbit shift from r²SCAN in VASP, lined up by the atoms' potentials in each slab's middle, and followed to the interface along any field there.", "check_against_measurements": {"summary": "The barriers were compared with published measurements on 249 pairs, whatever face was measured and with a pair's two barriers related by its measured gap, and were 0.45 eV off for electrons and 0.53 for holes (root mean square), with the largest misses on wide gaps. Their differences between two substrates under one metal beat predicting none, though for electrons only narrowly without the gaps of over 5 eV, but those between two metals on one substrate didn't: they were 0.44 eV off against 0.38, though 70% of those measured at 0.2 eV or more had the right sign. The works were compared with those of 62 pairs, mostly from liquid drops on ceramics or glass and then raised by 28% (the median by which the solid metals' calculated surface energies exceed their liquids' measured surface tensions), and were 0.76 J/m² too high on average, most of all on nitrides, SiC and diamond, and their differences were worse than predicting none (1.04 against 0.54 J/m²). The dipole is unchecked. Where two metals' barriers were calculated to differ by 0.65 eV or more, the measured difference was typically a third of that, so a ranking of metals is the calculation's, and may not hold in real contacts. The 25 electron barriers that were calculated at 0.6 eV or less, with 1.5 eV or more for holes, were 0.5 eV too low on average. About a fifth of the library was added after this comparison: most of its magnets, ordered alloys and semimetals, every crystal of over 24 atoms, and those with Pr, Nd or a noble gas. Eleven electron barriers with those metals, seven of them Cr's, were then 0.77 eV off, or 0.43 without Cr on BN, which was 2.2 eV too low. Three more were stopped unfinished.", "properties": {"electron barrier": {"bar": "missed, with an error in a change of substrate of 0.63 eV, against a bar of 0.40 and 1.31 for predicting no change", "least_change_taken_as_resolved": "0.65 eV"}, "hole barrier": {"bar": "missed, with an error in a change of substrate of 0.80 eV, against a bar of 0.40 and 1.71 for predicting no change", "least_change_taken_as_resolved": "0.8 eV"}}, "failed": {"a barrier's change between two metals on one substrate": "an error of 0.44 eV, against a bar of 0.40 and 0.38 for predicting no change", "work of separation": "an error in a change of 1.04 J/m², against a bar of 0.45 and 0.54 for predicting no change"}}, "warnings": ["Nothing tests how far the two crystals would react in time, or whether this interface could be grown. Other faces, endings or oxygen contents can give very different values."], "caution": "Some of these results are doubtful; see the notes after them.", "substrate": {"formula": "Cu3TaSe4", "space_group": "P-43m", "lattice_lengths_A": [5.619, 5.619, 5.619], "face": "(110)", "cells_in_the_ending": 1, "outer_planes_before_relaxing": "CuSe, CuTaSe₂ at 2.0 Å (the cut goes through a plane of Cu₂Se₂, and leaves it partly filled, with CuSe)", "on_the_relaxed_bare_face": "each element's outermost atom lies at a depth of 0.0 Å for Se, 1.9 Å for Ta and 1.9 Å for Cu", "hse06_gap_eV": 2.39, "r2scan_rvv10_gap_without_spin_orbit_coupling_eV": 1.74, "spin_orbit_coupling_included": true, "bare_ionisation_energy_eV": 7.18, "bare_electron_affinity_eV": 4.78}, "film": {"formula": "SrRuO3", "space_group": "Pnma", "lattice_lengths_A": [5.531, 7.848, 5.568], "face": "(100)", "cells_in_the_ending": 1, "outer_planes_before_relaxing": "O₂, Sr₂Ru₂O₂ at 1.2 Å, O₂ at 2.4 Å, O₂ at 2.8 Å", "on_the_relaxed_bare_face": "each element's outermost atom lies at a depth of 0.0 Å for O, 1.0 Å for Sr and 1.0 Å for Ru", "note": "The lattice lengths are the unstrained crystal's, and the bare levels the strained film's.", "bare_work_function_eV": 4.89}, "fit": "1 cell of SrRuO₃(100) on 1 of Cu₃TaSe₄(110), with [001] along [001], in 44.7 Å² and 90 atoms; the film is strained by +1.3% and +0.9% in the plane and −1.2% along its normal", "values": {"electron_barrier_eV": 1.81, "hole_barrier_eV": 0.59, "work_of_separation_J_per_m2": 1.05, "shortest_distance_across_A": 1.9, "interface_dipole_eV": -1.7}, "standard_errors": {"work_of_separation_J_per_m2": 0.04, "electron_barrier_eV": 0.04, "hole_barrier_eV": 0.04, "interface_dipole_eV": 0.06, "shortest_distance_across_A": 0.02}, "definitions": {"electron_barrier_eV": "The substrate's conduction edge less the Fermi level.", "hole_barrier_eV": "The Fermi level less the substrate's valence edge.", "work_of_separation_J_per_m2": "The energy to part the interface into two relaxed slabs, with the film still strained.", "shortest_distance_across_A": "The shortest distance between an atom of the substrate and one of the film.", "interface_dipole_eV": "How far joining raises the film's levels against the substrate's, from where a common vacuum level puts them.", "standard_errors": "Rough allowances for tied endings, a field in a slab, charge in r²SCAN's bands or a semimetal's gap on the k-mesh. They aren't statistical, and leave out the method's own error."}, "search": ["the learned potential PET-MAD, with D3's dispersion, relaxed 64 placings of 3 pairs of endings, and has a work of separation of 1.36 J/m² for this one", "Cu₃TaSe₄ ends, before relaxing and in one cell of its face, in CuSe, CuTaSe₂ at 2.0 Å (the cut goes through a plane of Cu₂Se₂, and leaves it partly filled, with CuSe)", "SrRuO₃ ends, before relaxing and in one cell of its face, in O₂, Sr₂Ru₂O₂ at 1.2 Å, O₂ at 2.4 Å, O₂ at 2.8 Å", "in the search, ferromagnetic SrRuO₃ kept its bulk's structure throughout"], "other_endings": ["in the same DFT with SrRuO₃ ending in O, O at 0.3 Å, Sr₂Ru₂O₂ at 1.5 Å, O₂ at 2.8 Å (the cut goes through a plane of O₂, and leaves it partly filled, with O), which ranks 0.02 J/m² behind: electron barrier 1.73 eV, hole barrier 0.66 eV, dipole −1.57 eV and work of separation 1.14 J/m², with a bare work function of 4.94 eV for SrRuO₃ and O–Cu nearest across (its joined cell's furthest atom, of Cu, moved 1.32 Å; less sure, for a rearranged joined cell, a rearranged bare slab and the start of a reaction or of mixing)", "in the same DFT with SrRuO₃ ending in SrRu₂O₂, O₂ at 1.2 Å, O₂ at 1.6 Å, Sr₂Ru₂O₂ at 2.8 Å (the cut goes through a plane of Sr₂Ru₂O₂, and leaves it partly filled, with SrRu₂O₂), which ranks 0.44 J/m² behind: electron barrier 1.13 eV, hole barrier 1.27 eV, dipole −2.54 eV and work of separation 1.16 J/m², with a bare work function of 3.36 eV for SrRuO₃ and O–Cu nearest across (its joined cell's furthest atom, of Cu, moved 0.46 Å; less sure, for a rearranged bare slab)", "another pair of endings ties with the first, in this ranking or in the potential's alone, so its values could have come first"], "bonding": "shortest distance across 1.90 Å (O–Cu, the film's atom first); contacts within 1.17 times their covalent radii and 0.7 Å of both atoms' shortest: O–Cu 2.2 per nm² at 1.90 Å, O–Ta 2.2 per nm² at 1.99 Å, Ru–Se 2.2 per nm² at 2.44 Å, Sr–Se 4.5 per nm² at 3.10–3.50 Å", "structure": {"cell_A": [[5.619, 0.0, 0.0], [0.0, 7.947, 0.0], [0.0, 0.0, 48.0]], "symbols": "Se Cu Cu Ta Se Se Se Cu Cu Se Cu Ta Se Se Se Cu Cu Se Cu Ta Se Se Se Cu Cu Se Cu Ta Se Se Se Cu Cu Se Cu Ta Se Se Cu Se O O Sr O Ru Ru O Sr O O O O Sr O Ru Ru O Sr O O O O Sr O Ru Ru O Sr O O O O Sr O Ru Ru O Sr O O O O Sr O Ru Ru O Sr O O", "substrate_atoms": 40, "positions_from_the_learned_potential_A": [[4.29, 4.2, 7.23], [3.06, 6.09, 7.72], [0.01, 4.0, 9.25], [2.81, 3.97, 9.19], [1.39, 6.02, 9.34], [1.41, 2.01, 9.18], [4.22, 0.0, 11.22], [2.75, 1.96, 11.2], [2.86, 5.93, 11.27], [4.2, 3.93, 11.21], [0.0, 0.0, 13.21], [2.81, 0.0, 13.21], [1.4, 2.0, 13.21], [1.4, 5.95, 13.21], [4.22, 3.97, 15.19], [2.81, 5.96, 15.2], [2.81, 1.99, 15.2], [4.22, 0.0, 15.21], [0.0, 3.97, 17.19], [2.81, 3.97, 17.19], [1.4, 5.97, 17.19], [1.4, 1.98, 17.19], [4.22, 0.0, 19.16], [2.81, 1.99, 19.17], [2.81, 5.96, 19.17], [4.22, 3.97, 19.18], [0.0, 0.0, 21.16], [2.81, 0.0, 21.16], [1.4, 2.0, 21.16], [1.4, 5.95, 21.16], [4.06, 3.83, 23.14], [2.98, 5.89, 23.01], [2.7, 1.92, 23.22], [4.24, 7.94, 23.16], [0.16, 3.89, 24.63], [2.72, 3.97, 25.47], [1.54, 6.03, 24.87], [1.34, 1.94, 25.15], [3.28, 6.95, 26.36], [4.84, 5.01, 26.5], [5.56, 7.84, 40.77], [5.56, 4.32, 40.77], [1.2, 2.1, 39.69], [3.68, 6.08, 39.58], [3.99, 4.09, 39.56], [3.99, 0.12, 39.56], [4.3, 2.1, 39.54], [1.16, 6.08, 39.44], [2.42, 0.35, 38.36], [2.42, 3.86, 38.36], [5.23, 7.84, 38.04], [5.23, 4.32, 38.04], [3.97, 2.1, 36.95], [1.49, 6.08, 36.85], [1.18, 4.09, 36.83], [1.18, 0.12, 36.83], [0.87, 2.1, 36.81], [4.01, 6.08, 36.71], [2.75, 0.35, 35.63], [2.75, 3.86, 35.63], [5.56, 7.84, 35.31], [5.56, 4.32, 35.31], [1.2, 2.1, 34.22], [3.68, 6.08, 34.12], [3.99, 4.09, 34.1], [3.99, 0.12, 34.1], [4.3, 2.1, 34.08], [1.16, 6.08, 33.98], [2.42, 0.35, 32.89], [2.42, 3.86, 32.89], [5.23, 7.84, 32.57], [5.23, 4.32, 32.57], [3.97, 2.1, 31.49], [1.49, 6.08, 31.39], [1.18, 4.09, 31.37], [1.18, 0.12, 31.37], [0.87, 2.1, 31.35], [4.01, 6.08, 31.25], [2.75, 0.35, 30.16], [2.75, 3.86, 30.16], [5.56, 7.84, 29.84], [5.56, 4.32, 29.84], [1.2, 2.1, 28.76], [3.68, 6.08, 28.65], [3.99, 4.09, 28.63], [3.99, 0.12, 28.63], [4.3, 2.1, 28.61], [1.16, 6.08, 28.51], [2.42, 0.35, 27.43], [2.42, 3.86, 27.43]], "relaxed_positions_A": [[4.29, 4.2, 7.23], [3.06, 6.09, 7.72], [0.01, 4.0, 9.25], [2.81, 3.97, 9.19], [1.39, 6.02, 9.34], [1.41, 2.01, 9.18], [4.22, 0.0, 11.22], [2.75, 1.96, 11.2], [2.86, 5.93, 11.27], [4.2, 3.93, 11.21], [0.0, 0.0, 13.21], [2.81, 0.0, 13.21], [1.4, 2.0, 13.21], [1.4, 5.95, 13.21], [4.22, 3.97, 15.19], [2.81, 5.96, 15.2], [2.81, 1.99, 15.2], [4.22, 0.0, 15.21], [0.0, 3.97, 17.19], [2.81, 3.97, 17.19], [1.4, 5.97, 17.19], [1.4, 1.98, 17.19], [4.22, 0.0, 19.16], [2.81, 1.99, 19.17], [2.81, 5.96, 19.17], [4.22, 3.97, 19.18], [0.0, 0.0, 21.16], [2.81, 0.0, 21.16], [1.4, 2.0, 21.16], [1.4, 5.95, 21.16], [4.08, 3.85, 23.19], [2.93, 5.89, 23.05], [2.7, 1.93, 23.23], [4.23, 7.94, 23.16], [0.12, 3.86, 24.77], [2.71, 4.0, 25.47], [1.41, 6.0, 24.83], [1.36, 1.92, 25.2], [3.13, 6.71, 26.35], [4.81, 5.0, 26.68], [5.33, 7.77, 40.9], [5.33, 4.25, 40.9], [0.97, 2.04, 39.82], [3.45, 6.01, 39.72], [3.76, 4.02, 39.7], [3.76, 0.05, 39.7], [4.07, 2.04, 39.68], [0.94, 6.01, 39.58], [2.2, 0.28, 38.49], [2.2, 3.79, 38.49], [5.01, 7.77, 38.17], [5.01, 4.25, 38.17], [3.75, 2.04, 37.09], [1.26, 6.01, 36.99], [0.95, 4.02, 36.97], [0.95, 0.05, 36.97], [0.64, 2.04, 36.95], [3.78, 6.01, 36.84], [2.52, 0.28, 35.76], [2.52, 3.79, 35.76], [5.33, 7.77, 35.44], [5.33, 4.25, 35.44], [0.97, 2.04, 34.36], [3.45, 6.01, 34.25], [3.76, 4.02, 34.23], [3.76, 0.05, 34.23], [4.07, 2.04, 34.21], [0.94, 6.01, 34.11], [2.18, 0.25, 33.06], [2.2, 3.83, 33.04], [5.0, 7.8, 32.67], [5.01, 4.22, 32.67], [3.79, 2.05, 31.59], [1.21, 6.01, 31.47], [0.97, 3.99, 31.46], [0.98, 0.09, 31.49], [0.69, 2.04, 31.53], [3.77, 6.01, 31.48], [2.51, 0.28, 30.35], [2.5, 3.73, 30.28], [5.47, 7.93, 29.84], [5.42, 4.12, 29.87], [1.13, 2.04, 28.69], [3.59, 6.01, 29.06], [3.82, 4.06, 28.71], [3.84, 0.08, 28.7], [4.09, 2.06, 28.59], [1.14, 6.03, 28.85], [2.34, 0.01, 27.55], [2.28, 3.97, 27.41]], "largest_force_eV_per_A": 0.069}, "notes_on_the_results": {"known_limit": "No atom of Cu₃TaSe₄ moved so far in the joined cell, so that slab may have rearranged differently there, or not at all. Against measurements of liquid metals on crystals with a gap, this method's works of separation did worse than predicting no change. They are those of ideal, clean faces, and can be many times the measured ones, above all on diamond, SiC and nitrides.", "warnings": ["Cu₃TaSe₄'s bare levels, and so the dipole, are those of its partly filled plane, and may be far from a real surface's. So may the line-up, where the crystals hardly bond.", "The joined cell has rearranged, moving an atom of Se in Cu₃TaSe₄ by 1.3 Å, and another search could end elsewhere.", "Alone, the slab of Cu₃TaSe₄ has rearranged, moving an atom of Cu by 3.9 Å, much as in the joined cell. Its bare levels are that slab's, and the work is measured against it."]}, "run_times": ["structure search with the learned potential PET-MAD and D3 (90 atoms): 361 s on 16 vCPUs (AMD EPYC).", "r²SCAN+rVV10 potentials and edges of a bulk crystal in our DFT code (8 atoms): 5 s on 16 vCPUs (AMD EPYC).", "HSE06 band edges of a bulk crystal in our DFT code (8 atoms): 12 s on 16 vCPUs (AMD EPYC).", "r²SCAN+rVV10 relaxation of a slab in our DFT code, 7 runs (40 to 90 atoms): 59 to 2,299 s each on 16 vCPUs (Intel Xeon).", "r²SCAN+rVV10 single point of a slab in our DFT code, 7 runs (40 to 90 atoms): 74 to 1,168 s each on 16 vCPUs (Intel Xeon)."]}